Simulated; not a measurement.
{"material": "Fm-3m ZrO₂(110) on Fd-3m ZnAl₂S₄(110)", "family": "junctions of semiconductors and insulators", "design": {"substrate": "ZnAl2S4", "film": "ZrO2 Fm-3m", "fit": 1}, "method": "One abrupt interface between two stoichiometric slabs in vacuum, at 0 K, with the film strained to the substrate. Indices are on the axes of each space group's standard setting. Each crystal was relaxed beforehand in r²SCAN+rVV10 in VASP. The learned potential PET-MAD ranked its faces and endings, and with D3 chose the arrangement, and but for magnetic metals and some other magnets set the film's thinning and inner displacements and each slab's far face, which DFT holds as they are. r²SCAN+rVV10 in our DFT code (PAW, 480 eV, dipole correction) relaxed up to 6 Å on each side of the interface, and the same atoms of each slab alone, for up to three pairs of endings. The values are those of the pair with the highest work of separation less the cost of its two cuts, which is the potential's less what the bare slabs gain in DFT. Band edges are those of the unstrained bulk crystals in HSE06, plus any spin–orbit shift from r²SCAN in VASP, lined up by the atoms' potentials in each slab's middle, and followed to the interface along any field there.", "check_against_measurements": {"summary": "The valence offsets were compared with published measurements on 103 pairs, whatever face was measured, and the conduction offsets on 40, many of them derived from measured gaps. They were 0.91 and 0.93 eV off (root mean square). Half of the valence offsets were within 0.38 eV, but 19 missed by over 1 eV, and the worst by 3.9 eV. Sorted afterwards, those with a face that is said to be made neutral by a partly filled plane, or with a warning of a field, did no better than predicting no change, and those with a gap of over 6 eV were about 1.2 eV off. The work and the dipole are unchecked. About a fifth of the library was added after this comparison: most of its magnets, ordered alloys and semimetals, every crystal of over 24 atoms, and those with Pr, Nd or a noble gas.", "properties": {"valence offset": {"bar": "missed, with a mean error in a change of 0.92 eV, against a bar of 0.35 and 1.76 for predicting no change", "least_change_taken_as_resolved": "0.95 eV"}, "conduction offset": {"bar": "missed, with a mean error in a change of 0.70 eV, against a bar of 0.35 and 1.42 for predicting no change", "least_change_taken_as_resolved": "0.95 eV"}}}, "known_limit": "Our DFT code often warns that a k-mesh, which is shifted off Γ, lacks the crystal's symmetry. For 107 bulk crystals with that warning, the HSE06 gaps were within 0.1 eV of VASP's. Its effect on the slabs is untested.", "warnings": ["Nothing tests how far the two crystals would react in time, or whether this interface could be grown. Other faces, endings or oxygen contents can give very different values."], "caution": "Some of these results are doubtful; see the notes after them.", "substrate": {"formula": "ZnAl2S4", "space_group": "Fd-3m", "lattice_lengths_A": [9.982, 9.982, 9.982], "face": "(110)", "cells_in_the_ending": 1, "outer_planes_before_relaxing": "AlS₂, Zn₂Al₂S₄ at 1.9 Å (the cut goes through a plane of Al₂S₄, and leaves it partly filled, with AlS₂)", "on_the_relaxed_bare_face": "each element's outermost atom lies at a depth of 0.0 Å for S, 0.6 Å for Al and 1.6 Å for Zn", "hse06_gap_eV": 3.41, "r2scan_rvv10_gap_without_spin_orbit_coupling_eV": 2.87, "spin_orbit_coupling_included": true, "bare_ionisation_energy_eV": 6.97, "bare_electron_affinity_eV": 3.56}, "film": {"formula": "ZrO2", "space_group": "Fm-3m", "lattice_lengths_A": [5.081, 5.081, 5.081], "face": "(110)", "cells_in_the_ending": 1, "outer_planes_before_relaxing": "ZrO₂, ZrO₂ at 1.8 Å", "on_the_relaxed_bare_face": "each element's outermost atom lies at a depth of 0.0 Å for O and 0.7 Å for Zr", "note": "The lattice lengths are the unstrained crystal's, and the bare levels the strained film's.", "hse06_gap_eV": 5.0, "r2scan_rvv10_gap_without_spin_orbit_coupling_eV": 3.89, "spin_orbit_coupling_included": true, "bare_ionisation_energy_eV": 7.27, "bare_electron_affinity_eV": 2.28}, "fit": "4 cells of ZrO₂(110) on 1 of ZnAl₂S₄(110), with [1-10] along [1-10], in 70.5 Å² and 216 atoms; the film is strained by −1.8% and −1.8% in the plane and +1.6% along its normal", "values": {"valence_offset_eV": -0.59, "conduction_offset_eV": 1.0, "work_of_separation_J_per_m2": 0.97, "shortest_distance_across_A": 1.69, "interface_dipole_eV": -0.29, "alignment": "straddling (type I), with the lower conduction edge in ZnAl₂S₄ and the higher valence edge in ZnAl₂S₄"}, "standard_errors": {}, "definitions": {"valence_offset_eV": "The film's valence edge less the substrate's.", "conduction_offset_eV": "The film's conduction edge less the substrate's.", "work_of_separation_J_per_m2": "The energy to part the interface into two relaxed slabs, with the film still strained.", "shortest_distance_across_A": "The shortest distance between an atom of the substrate and one of the film.", "interface_dipole_eV": "How far joining raises the film's levels against the substrate's, from where a common vacuum level puts them."}, "search": ["the learned potential PET-MAD, with D3's dispersion, relaxed 32 placings, and has a work of separation of 0.99 J/m² for this one", "ZnAl₂S₄ ends, before relaxing and in one cell of its face, in AlS₂, Zn₂Al₂S₄ at 1.9 Å (the cut goes through a plane of Al₂S₄, and leaves it partly filled, with AlS₂)", "ZrO₂ ends, before relaxing and in one cell of its face, in ZrO₂, ZrO₂ at 1.8 Å"], "other_endings": [], "bonding": "shortest distance across 1.69 Å (O–Al, the film's atom first); contacts within 1.17 times their covalent radii and 0.7 Å of both atoms' shortest: O–Al 1.4 per nm² at 1.69 Å, Zr–S 2.8 per nm² at 2.62–2.70 Å", "structure": {"cell_A": [[7.058, 0.0, 0.0], [0.0, 9.982, 0.0], [0.0, 0.0, 56.0]], "symbols": "S Al S Zn Zn Al Al S S S S S S Al Al S S Zn Zn Al Al S S S S S S Al Al S S Zn Zn Al Al S S S S S S Al Al S S Zn Zn Al Al S S S S S S Al Al S S Zn Zn Al Al S S S S S S Al Al S S Zn Zn Al Al S S S S S Al S Zr O O Zr O O Zr O O Zr O O Zr O O Zr O O Zr O O Zr O O Zr O O Zr O O Zr O O Zr O O Zr O O Zr O O Zr O O Zr O O Zr O O Zr O O Zr O O Zr O O Zr O O Zr O O Zr O O Zr O O Zr O O Zr O O Zr O O Zr O O Zr O O Zr O O Zr O O Zr O O Zr O O Zr O O Zr O O Zr O O Zr O O Zr O O Zr O O Zr O O Zr O O Zr O O Zr O O Zr O O", "substrate_atoms": 84, "positions_from_the_learned_potential_A": [[7.06, 0.9, 6.94], [7.05, 8.89, 7.73], [7.05, 6.54, 7.42], [7.06, 2.34, 8.75], [3.53, 9.71, 9.59], [5.54, 6.06, 9.23], [1.51, 6.06, 9.23], [1.7, 8.53, 9.21], [1.84, 3.85, 8.93], [5.36, 8.53, 9.21], [5.21, 3.85, 8.93], [7.06, 6.34, 10.94], [3.53, 6.12, 10.56], [3.53, 3.75, 10.55], [7.06, 8.76, 10.97], [7.06, 1.15, 10.94], [3.53, 1.41, 10.97], [3.53, 7.4, 12.55], [7.06, 4.83, 12.74], [1.75, 1.3, 12.61], [5.31, 1.3, 12.61], [5.12, 3.66, 12.57], [5.38, 8.84, 12.65], [1.93, 3.66, 12.57], [1.67, 8.83, 12.65], [3.53, 1.34, 14.24], [7.06, 1.16, 14.24], [0.0, 8.73, 14.37], [3.53, 3.74, 14.37], [3.53, 6.15, 14.5], [7.06, 6.33, 14.5], [7.06, 2.5, 16.13], [3.53, 0.0, 16.13], [5.29, 6.24, 16.13], [1.76, 6.24, 16.13], [1.63, 8.64, 16.13], [1.89, 3.84, 16.13], [5.42, 8.64, 16.13], [5.16, 3.84, 16.13], [0.0, 6.33, 17.77], [3.53, 6.15, 17.77], [3.53, 3.74, 17.9], [0.0, 8.73, 17.9], [7.06, 1.16, 18.03], [3.53, 1.34, 18.03], [3.53, 7.49, 19.66], [0.0, 4.99, 19.66], [1.76, 1.25, 19.66], [5.29, 1.25, 19.66], [5.16, 3.65, 19.66], [5.42, 8.83, 19.66], [1.89, 3.65, 19.66], [1.63, 8.83, 19.66], [3.53, 1.34, 21.3], [0.0, 1.16, 21.3], [0.0, 8.73, 21.43], [3.53, 3.74, 21.43], [3.53, 6.15, 21.56], [0.0, 6.33, 21.56], [7.04, 2.54, 23.15], [3.54, 9.83, 23.04], [5.3, 6.27, 23.21], [1.77, 6.24, 23.19], [1.61, 8.65, 23.23], [1.91, 3.81, 23.23], [5.46, 8.62, 23.21], [5.17, 3.88, 23.16], [0.06, 6.3, 24.82], [3.48, 6.19, 24.84], [3.65, 3.85, 25.01], [7.05, 8.62, 25.14], [6.92, 1.14, 25.07], [3.65, 1.36, 24.84], [3.16, 7.48, 26.84], [0.26, 5.17, 26.87], [1.85, 1.2, 26.19], [5.12, 0.69, 26.47], [5.38, 3.92, 26.62], [5.33, 8.49, 26.78], [2.04, 3.37, 26.83], [1.52, 9.14, 26.92], [4.21, 1.27, 28.39], [3.93, 3.5, 28.26], [1.69, 6.22, 28.24], [4.9, 0.62, 48.79], [6.67, 9.38, 49.06], [6.67, 6.83, 49.06], [6.67, 8.1, 47.36], [4.91, 6.85, 47.19], [4.91, 9.35, 47.18], [4.91, 0.62, 45.3], [6.67, 9.35, 45.37], [6.67, 6.87, 45.37], [6.67, 8.11, 43.55], [4.9, 6.85, 43.55], [4.91, 9.36, 43.55], [4.91, 0.62, 41.73], [6.67, 9.34, 41.73], [6.67, 6.87, 41.73], [6.67, 8.11, 39.91], [4.9, 6.85, 39.91], [4.91, 9.36, 39.9], [4.91, 0.62, 38.08], [6.67, 9.34, 38.08], [6.67, 6.87, 38.08], [6.67, 8.11, 36.26], [4.9, 6.85, 36.26], [4.91, 9.36, 36.26], [4.94, 0.59, 34.51], [6.66, 9.23, 34.4], [6.68, 6.74, 34.56], [6.64, 8.25, 32.44], [4.98, 6.99, 32.68], [4.84, 9.5, 32.61], [4.92, 0.76, 30.95], [6.66, 9.51, 30.82], [6.59, 7.0, 30.66], [4.9, 5.61, 48.79], [6.67, 4.39, 49.06], [6.67, 1.84, 49.06], [6.67, 3.11, 47.36], [4.91, 1.86, 47.19], [4.91, 4.36, 47.18], [4.91, 5.61, 45.3], [6.67, 4.36, 45.37], [6.67, 1.87, 45.37], [6.67, 3.11, 43.55], [4.9, 1.86, 43.55], [4.91, 4.37, 43.55], [4.91, 5.61, 41.73], [6.67, 4.35, 41.73], [6.67, 1.88, 41.73], [6.67, 3.11, 39.91], [4.9, 1.86, 39.91], [4.91, 4.37, 39.9], [4.91, 5.61, 38.08], [6.67, 4.35, 38.08], [6.67, 1.88, 38.08], [6.67, 3.11, 36.26], [4.9, 1.86, 36.26], [4.91, 4.37, 36.26], [4.92, 5.64, 34.44], [6.71, 4.26, 34.25], [6.66, 1.73, 34.6], [6.71, 3.27, 32.29], [5.03, 1.98, 32.62], [4.76, 4.48, 32.47], [4.97, 5.73, 30.87], [6.74, 4.53, 30.72], [6.73, 1.95, 30.66], [1.38, 0.62, 48.79], [3.14, 9.38, 49.06], [3.14, 6.83, 49.06], [3.14, 8.1, 47.36], [1.38, 6.85, 47.19], [1.38, 9.35, 47.18], [1.38, 0.62, 45.3], [3.14, 9.35, 45.37], [3.14, 6.87, 45.37], [3.14, 8.11, 43.55], [1.38, 6.85, 43.55], [1.38, 9.36, 43.55], [1.38, 0.62, 41.73], [3.14, 9.34, 41.73], [3.14, 6.87, 41.73], [3.14, 8.11, 39.91], [1.38, 6.85, 39.91], [1.38, 9.36, 39.9], [1.38, 0.62, 38.08], [3.14, 9.34, 38.08], [3.14, 6.87, 38.08], [3.14, 8.11, 36.26], [1.38, 6.85, 36.26], [1.38, 9.36, 36.26], [1.33, 0.6, 34.52], [3.14, 9.25, 34.46], [3.13, 6.78, 34.38], [3.14, 8.16, 32.5], [1.25, 6.99, 32.59], [1.4, 9.49, 32.65], [1.39, 0.73, 31.03], [3.11, 9.46, 30.79], [3.15, 6.73, 30.92], [1.38, 5.61, 48.79], [3.14, 4.39, 49.06], [3.14, 1.84, 49.06], [3.14, 3.11, 47.36], [1.38, 1.86, 47.19], [1.38, 4.36, 47.18], [1.38, 5.61, 45.3], [3.14, 4.36, 45.37], [3.14, 1.87, 45.37], [3.14, 3.11, 43.55], [1.38, 1.86, 43.55], [1.38, 4.37, 43.55], [1.38, 5.61, 41.73], [3.14, 4.35, 41.73], [3.14, 1.88, 41.73], [3.14, 3.11, 39.91], [1.38, 1.86, 39.91], [1.38, 4.37, 39.9], [1.38, 5.61, 38.08], [3.14, 4.35, 38.08], [3.14, 1.88, 38.08], [3.14, 3.11, 36.26], [1.38, 1.86, 36.26], [1.38, 4.37, 36.26], [1.37, 5.63, 34.44], [3.13, 4.28, 34.48], [3.15, 1.79, 34.39], [3.15, 3.06, 32.72], [1.27, 1.97, 32.71], [1.63, 4.49, 32.34], [1.24, 5.9, 30.79], [4.05, 4.51, 29.6], [3.07, 2.05, 30.9]], "relaxed_positions_A": [[7.06, 0.9, 6.94], [7.05, 8.89, 7.73], [7.05, 6.54, 7.42], [7.06, 2.34, 8.75], [3.53, 9.71, 9.59], [5.54, 6.06, 9.23], [1.51, 6.06, 9.23], [1.7, 8.53, 9.21], [1.84, 3.85, 8.93], [5.36, 8.53, 9.21], [5.21, 3.85, 8.93], [7.06, 6.34, 10.94], [3.53, 6.12, 10.56], [3.53, 3.75, 10.55], [7.06, 8.76, 10.97], [7.06, 1.15, 10.94], [3.53, 1.41, 10.97], [3.53, 7.4, 12.55], [7.06, 4.83, 12.74], [1.75, 1.3, 12.61], [5.31, 1.3, 12.61], [5.12, 3.66, 12.57], [5.38, 8.84, 12.65], [1.93, 3.66, 12.57], [1.67, 8.83, 12.65], [3.53, 1.34, 14.24], [7.06, 1.16, 14.24], [0.0, 8.73, 14.37], [3.53, 3.74, 14.37], [3.53, 6.15, 14.5], [7.06, 6.33, 14.5], [7.06, 2.5, 16.13], [3.53, 0.0, 16.13], [5.29, 6.24, 16.13], [1.76, 6.24, 16.13], [1.63, 8.64, 16.13], [1.89, 3.84, 16.13], [5.42, 8.64, 16.13], [5.16, 3.84, 16.13], [0.0, 6.33, 17.77], [3.53, 6.15, 17.77], [3.53, 3.74, 17.9], [0.0, 8.73, 17.9], [7.06, 1.16, 18.03], [3.53, 1.34, 18.03], [3.53, 7.49, 19.66], [0.0, 4.99, 19.66], [1.76, 1.25, 19.66], [5.29, 1.25, 19.66], [5.16, 3.65, 19.66], [5.42, 8.83, 19.66], [1.89, 3.65, 19.66], [1.63, 8.83, 19.66], [3.53, 1.34, 21.3], [0.0, 1.16, 21.3], [0.0, 8.73, 21.43], [3.53, 3.74, 21.43], [3.53, 6.15, 21.56], [0.0, 6.33, 21.56], [7.04, 2.55, 23.15], [3.54, 9.84, 23.05], [5.29, 6.26, 23.21], [1.77, 6.24, 23.19], [1.61, 8.65, 23.23], [1.92, 3.8, 23.24], [5.46, 8.62, 23.21], [5.17, 3.88, 23.17], [0.06, 6.29, 24.82], [3.47, 6.19, 24.84], [3.65, 3.85, 25.02], [7.05, 8.62, 25.13], [6.91, 1.15, 25.07], [3.65, 1.35, 24.87], [3.16, 7.49, 26.84], [0.28, 5.17, 26.87], [1.83, 1.2, 26.19], [5.12, 0.68, 26.49], [5.37, 3.95, 26.65], [5.33, 8.47, 26.8], [2.02, 3.36, 26.85], [1.51, 9.14, 26.92], [4.22, 1.27, 28.41], [3.91, 3.51, 28.29], [1.7, 6.22, 28.25], [4.91, 0.62, 48.82], [6.67, 9.39, 49.09], [6.67, 6.83, 49.09], [6.67, 8.11, 47.39], [4.91, 6.85, 47.21], [4.91, 9.36, 47.21], [4.91, 0.62, 45.33], [6.67, 9.35, 45.4], [6.67, 6.87, 45.4], [6.67, 8.11, 43.58], [4.91, 6.85, 43.58], [4.91, 9.37, 43.58], [4.91, 0.62, 41.76], [6.67, 9.34, 41.76], [6.67, 6.87, 41.76], [6.67, 8.11, 39.94], [4.91, 6.85, 39.94], [4.91, 9.37, 39.93], [4.91, 0.62, 38.11], [6.67, 9.34, 38.11], [6.67, 6.87, 38.11], [6.67, 8.11, 36.29], [4.91, 6.85, 36.29], [4.91, 9.37, 36.29], [4.94, 0.59, 34.52], [6.66, 9.22, 34.42], [6.68, 6.73, 34.58], [6.64, 8.26, 32.46], [4.99, 7.0, 32.7], [4.84, 9.5, 32.63], [4.92, 0.77, 30.96], [6.66, 9.52, 30.85], [6.6, 7.01, 30.67], [4.91, 5.61, 48.82], [6.67, 4.39, 49.09], [6.67, 1.84, 49.09], [6.67, 3.11, 47.39], [4.91, 1.86, 47.21], [4.91, 4.37, 47.21], [4.91, 5.61, 45.33], [6.67, 4.36, 45.4], [6.67, 1.88, 45.4], [6.67, 3.12, 43.58], [4.91, 1.86, 43.58], [4.91, 4.37, 43.58], [4.91, 5.61, 41.76], [6.67, 4.35, 41.76], [6.67, 1.88, 41.76], [6.67, 3.12, 39.94], [4.91, 1.86, 39.94], [4.91, 4.37, 39.93], [4.91, 5.61, 38.11], [6.67, 4.35, 38.11], [6.67, 1.88, 38.11], [6.67, 3.12, 36.29], [4.91, 1.86, 36.29], [4.91, 4.37, 36.29], [4.92, 5.64, 34.46], [6.71, 4.24, 34.27], [6.66, 1.73, 34.62], [6.71, 3.28, 32.32], [5.03, 1.99, 32.65], [4.75, 4.49, 32.49], [4.97, 5.75, 30.88], [6.74, 4.54, 30.75], [6.73, 1.97, 30.68], [1.38, 0.62, 48.82], [3.14, 9.39, 49.09], [3.14, 6.83, 49.09], [3.14, 8.11, 47.39], [1.38, 6.85, 47.21], [1.38, 9.36, 47.21], [1.38, 0.62, 45.33], [3.14, 9.35, 45.4], [3.14, 6.87, 45.4], [3.14, 8.11, 43.58], [1.38, 6.85, 43.58], [1.38, 9.37, 43.58], [1.38, 0.62, 41.76], [3.14, 9.34, 41.76], [3.14, 6.87, 41.76], [3.14, 8.11, 39.94], [1.38, 6.85, 39.94], [1.38, 9.37, 39.93], [1.38, 0.62, 38.11], [3.14, 9.34, 38.11], [3.14, 6.87, 38.11], [3.14, 8.11, 36.29], [1.38, 6.85, 36.29], [1.38, 9.37, 36.29], [1.34, 0.59, 34.53], [3.14, 9.24, 34.49], [3.13, 6.77, 34.4], [3.14, 8.17, 32.51], [1.25, 7.0, 32.62], [1.41, 9.49, 32.66], [1.4, 0.75, 31.05], [3.11, 9.47, 30.8], [3.15, 6.75, 30.95], [1.38, 5.61, 48.82], [3.14, 4.39, 49.09], [3.14, 1.84, 49.09], [3.14, 3.11, 47.39], [1.38, 1.86, 47.21], [1.38, 4.37, 47.21], [1.38, 5.61, 45.33], [3.14, 4.36, 45.4], [3.14, 1.88, 45.4], [3.14, 3.12, 43.58], [1.38, 1.86, 43.58], [1.38, 4.37, 43.58], [1.38, 5.61, 41.76], [3.14, 4.35, 41.76], [3.14, 1.88, 41.76], [3.14, 3.12, 39.94], [1.38, 1.86, 39.94], [1.38, 4.37, 39.93], [1.38, 5.61, 38.11], [3.14, 4.35, 38.11], [3.14, 1.88, 38.11], [3.14, 3.12, 36.29], [1.38, 1.86, 36.29], [1.38, 4.37, 36.29], [1.37, 5.63, 34.46], [3.14, 4.26, 34.5], [3.16, 1.78, 34.42], [3.15, 3.06, 32.74], [1.27, 1.98, 32.74], [1.64, 4.5, 32.37], [1.24, 5.9, 30.81], [4.04, 4.52, 29.63], [3.07, 2.06, 30.93]], "largest_force_eV_per_A": 0.056}, "notes_on_the_results": {"warnings": ["ZnAl₂S₄'s bare levels, and so the dipole, are those of its partly filled plane, and may be far from a real surface's. So may the line-up, where the crystals hardly bond.", "The joined cell has rearranged, moving an atom of S in ZnAl₂S₄ by 1.9 Å and an atom of O in ZrO₂ by 1.5 Å, and another search could end elsewhere.", "The crystals have begun to react or mix, and the values include that. These atoms have lost at least half of their shortest bonds to their own crystal, and are bonded to the other: 1 O of ZrO₂ (from Zr to Al).", "Alone, the slab of ZnAl₂S₄ has rearranged, moving an atom of Zn by 1.4 Å. Its bare levels are that slab's, and the work is measured against it."]}, "run_times": ["structure search with the learned potential PET-MAD and D3 (216 atoms): 605 s on 16 vCPUs (Intel Xeon).", "r²SCAN+rVV10 potentials and edges of a bulk crystal in our DFT code, 2 runs (3 to 14 atoms): 3 to 11 s each on 16 vCPUs (AMD EPYC, Intel Xeon).", "HSE06 band edges of a bulk crystal in our DFT code, 2 runs (3 to 14 atoms): 7 to 12 s each on 16 vCPUs (AMD EPYC, Intel Xeon).", "r²SCAN+rVV10 relaxation of a slab in our DFT code, 3 runs (84 to 216 atoms): 89 to 489 s each on 16 vCPUs (Intel Xeon).", "r²SCAN+rVV10 single point of a slab in our DFT code, 3 runs (84 to 216 atoms): 48 to 236 s each on 16 vCPUs (Intel Xeon)."]}